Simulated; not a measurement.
{"series": "O replaced by 2 X (6.0 per nm², or 1 for each (1×1) cell of the unreconstructed face), on bare wurtzite ZnO(10-10)", "what_changes": "the halogen X", "about": "These values are gathered from the members' own records, and the series may have further members that aren't given here. A pair of members is compared in the methods that have both. The methods disagree on it if two put it in opposite orders, each by more than any stated margin, and it's otherwise too close to tell if one is within that margin. Signs are counted likewise. A percentage is null where the mean size is within the margin. Agreement between methods doesn't show that they're right.", "quantities": [{"quantity": "the mean energy of O(surface) + 2 HX(g) → 2 X(surface) + H₂O(g), in eV", "methods_and_checks": ["r²SCAN+rVV10, on the lowest structures that a search on learned potentials and DFT's relaxations found. A mean or a change counts from the starting surface. RPBE, rev-vdW-DF2 and HSE06 are single points on the r²SCAN+rVV10 structures and lattice, and of those only rev-vdW-DF2 has dispersion. The cell keeps the untreated lattice, so a modified layer can be strained. Energies have no zero-point, thermal or spin–orbit terms, and none is a barrier. These values haven't been checked against measurements."], "members": [{"member": "F", "note": "Back bonds broken in the cell, besides those of the atoms that were exchanged: 0. Added atoms that lie beneath a neighbour: 0. Atoms other than H, N, O, S and halogens that lie over 1.2 Å from the starting places that they best match: 4 Zn (up to 4.1 Å; 4 lifted by over 1.5 Å, and at most 2.3). New bonds among the surface's own atoms: 4 Zn–O.", "r²SCAN+rVV10": -1.74, "RPBE": -1.49, "rev-vdW-DF2": -1.5, "HSE06": -1.69}, {"member": "Cl", "note": "Back bonds broken in the cell, besides those of the atoms that were exchanged: 0. Added atoms that lie beneath a neighbour: 0. Atoms other than H, N, O, S and halogens that lie over 1.2 Å from the starting places that they best match: 4 Zn (up to 4.0 Å; 4 lifted by over 1.5 Å, and at most 2.3). New bonds among the surface's own atoms: 4 Zn–O.", "r²SCAN+rVV10": -2.35, "RPBE": -1.64, "rev-vdW-DF2": -2.11, "HSE06": -2.11}, {"member": "Br", "note": "Back bonds broken in the cell, besides those of the atoms that were exchanged: 0. Added atoms that lie beneath a neighbour: 0. Atoms other than H, N, O, S and halogens that lie over 1.2 Å from the starting places that they best match: 4 Zn (up to 3.9 Å; 4 lifted by over 1.5 Å, and at most 2.4). New bonds among the surface's own atoms: 4 Zn–O.", "r²SCAN+rVV10": -2.28, "RPBE": -1.44, "rev-vdW-DF2": -2.04, "HSE06": -1.99}], "agreement": {"margin": 0.03, "all methods": {"on_each_member's_sign": {"agree": 3, "disagree": 0}, "on_each_pair's_order": {"agree": 2, "disagree": 1}}, "RPBE against r²SCAN+rVV10": {"on_each_member's_sign": {"agree": 3, "disagree": 0}, "on_each_pair's_order": {"agree": 2, "disagree": 1}, "mean_difference": 0.6, "mean_absolute_difference_as_percent_of_the_mean_size": 28.3, "mean_absolute_difference_in_changes_between_members_as_percent_of_their_mean_size": 96.7}, "rev-vdW-DF2 against r²SCAN+rVV10": {"on_each_member's_sign": {"agree": 3, "disagree": 0}, "on_each_pair's_order": {"agree": 3, "disagree": 0}, "mean_difference": 0.24, "mean_absolute_difference_as_percent_of_the_mean_size": 11.3, "mean_absolute_difference_in_changes_between_members_as_percent_of_their_mean_size": 0.0}, "HSE06 against r²SCAN+rVV10": {"on_each_member's_sign": {"agree": 3, "disagree": 0}, "on_each_pair's_order": {"agree": 3, "disagree": 0}, "mean_difference": 0.193, "mean_absolute_difference_as_percent_of_the_mean_size": 9.1, "mean_absolute_difference_in_changes_between_members_as_percent_of_their_mean_size": 39.3}}}, {"quantity": "the rise of the vacuum level over the slab's inside, in eV", "methods_and_checks": ["r²SCAN+rVV10, on the lowest structures that a search on learned potentials and DFT's relaxations found. A mean or a change counts from the starting surface. RPBE, rev-vdW-DF2 and HSE06 are single points on the r²SCAN+rVV10 structures and lattice, and of those only rev-vdW-DF2 has dispersion. The cell keeps the untreated lattice, so a modified layer can be strained. Energies have no zero-point, thermal or spin–orbit terms, and none is a barrier. These values haven't been checked against measurements. A rebuilt layer's shift of levels depends on the structure that its search ended in, which all the methods share. In 76 such layers a second search moved it by a mean 22% (0.24 eV) in r²SCAN+rVV10, and by up to 2 eV, with a change of sign. It moved 78 plain overlayers' shifts by a mean 4%, and seven of those by 0.05 to 0.5 eV."], "members": [{"member": "F", "r²SCAN+rVV10": 1.32, "RPBE": 1.31, "rev-vdW-DF2": 1.25, "HSE06": 1.48}, {"member": "Cl", "r²SCAN+rVV10": 1.32, "RPBE": 1.33, "rev-vdW-DF2": 1.18, "HSE06": 1.46}, {"member": "Br", "r²SCAN+rVV10": 1.29, "RPBE": 1.25, "rev-vdW-DF2": 1.09, "HSE06": 1.44}], "agreement": {"margin": 0.03, "all methods": {"on_each_member's_sign": {"agree": 3, "disagree": 0}, "on_each_pair's_order": {"agree": 0, "disagree": 0, "too_close_to_tell": 3}}, "RPBE against r²SCAN+rVV10": {"on_each_member's_sign": {"agree": 3, "disagree": 0}, "on_each_pair's_order": {"agree": 0, "disagree": 0, "too_close_to_tell": 3}, "mean_difference": -0.0133, "mean_absolute_difference_as_percent_of_the_mean_size": 1.5, "mean_absolute_difference_in_changes_between_members_as_percent_of_their_mean_size": null}, "rev-vdW-DF2 against r²SCAN+rVV10": {"on_each_member's_sign": {"agree": 3, "disagree": 0}, "on_each_pair's_order": {"agree": 0, "disagree": 0, "too_close_to_tell": 3}, "mean_difference": -0.137, "mean_absolute_difference_as_percent_of_the_mean_size": 10.4, "mean_absolute_difference_in_changes_between_members_as_percent_of_their_mean_size": null}, "HSE06 against r²SCAN+rVV10": {"on_each_member's_sign": {"agree": 3, "disagree": 0}, "on_each_pair's_order": {"agree": 0, "disagree": 0, "too_close_to_tell": 3}, "mean_difference": 0.15, "mean_absolute_difference_as_percent_of_the_mean_size": 11.5, "mean_absolute_difference_in_changes_between_members_as_percent_of_their_mean_size": null}}}, {"quantity": "the energy to take off ZnX₂(g), in eV", "methods_and_checks": ["r²SCAN+rVV10. Each value is one local removal from the lowest structure that a search found, with ligands from within 5 Å. What stays behind was only relaxed, so a value is an upper bound, and can jump by several eV between members with the atom that was within reach and how well its hole heals. All the methods share those structures, so their agreement doesn't make such a jump a trend in etching. None has been checked against a measurement. RPBE, rev-vdW-DF2 and HSE06 are single points on the r²SCAN+rVV10 structures and lattice, and of those only rev-vdW-DF2 has dispersion. The cell keeps the untreated lattice, so a modified layer can be strained. Energies have no zero-point, thermal or spin–orbit terms, and none is a barrier."], "members": [{"member": "F", "note": "Bonds cut: 1 Zn–O and 3 Zn–F. It had 2 of its 2 ligands already.", "r²SCAN+rVV10": 3.92, "RPBE": 2.83, "rev-vdW-DF2": 3.38, "HSE06": 3.68}, {"member": "Cl", "note": "Bonds cut: 1 Zn–O and 3 Zn–Cl. It had 2 of its 2 ligands already.", "r²SCAN+rVV10": 2.76, "RPBE": 1.11, "rev-vdW-DF2": 2.29, "HSE06": 1.92}, {"member": "Br", "note": "Bonds cut: 5 Zn–Br and 1 Zn–O. It had 2 of its 2 ligands, but by the net change it left 1 of those behind, and took 1 from other atoms.", "r²SCAN+rVV10": 1.54, "RPBE": -0.61, "rev-vdW-DF2": 1.01, "HSE06": 0.52}], "agreement": {"margin": 0.03, "all methods": {"on_each_member's_sign": {"agree": 2, "disagree": 1}, "on_each_pair's_order": {"agree": 3, "disagree": 0}}, "RPBE against r²SCAN+rVV10": {"on_each_member's_sign": {"agree": 2, "disagree": 1}, "on_each_pair's_order": {"agree": 3, "disagree": 0}, "mean_difference": -1.63, "mean_absolute_difference_as_percent_of_the_mean_size": 59.5, "mean_absolute_difference_in_changes_between_members_as_percent_of_their_mean_size": 44.5}, "rev-vdW-DF2 against r²SCAN+rVV10": {"on_each_member's_sign": {"agree": 3, "disagree": 0}, "on_each_pair's_order": {"agree": 3, "disagree": 0}, "mean_difference": -0.513, "mean_absolute_difference_as_percent_of_the_mean_size": 18.7, "mean_absolute_difference_in_changes_between_members_as_percent_of_their_mean_size": 2.9}, "HSE06 against r²SCAN+rVV10": {"on_each_member's_sign": {"agree": 3, "disagree": 0}, "on_each_pair's_order": {"agree": 3, "disagree": 0}, "mean_difference": -0.7, "mean_absolute_difference_as_percent_of_the_mean_size": 25.5, "mean_absolute_difference_in_changes_between_members_as_percent_of_their_mean_size": 32.8}}}]}